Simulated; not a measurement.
{"material": "R-3m KNdS₂(10-14) on Pca2₁ ZrO₂(110)", "family": "junctions of semiconductors and insulators", "design": {"substrate": "ZrO2 Pca2_1", "film": "KNdS2", "fit": 1}, "method": "One abrupt interface between two stoichiometric slabs in vacuum, at 0 K, with the film strained to the substrate. Indices are on the axes of each space group's standard setting. Each crystal was relaxed beforehand in r²SCAN+rVV10 in VASP. The learned potential PET-MAD ranked its faces and endings, and with D3 chose the arrangement, and but for magnetic metals and some other magnets set the film's thinning and inner displacements and each slab's far face, which DFT holds as they are. r²SCAN+rVV10 in our DFT code (PAW, 480 eV, dipole correction) relaxed up to 6 Å on each side of the interface, and the same atoms of each slab alone, for up to three pairs of endings. The values are those of the pair with the highest work of separation less the cost of its two cuts, which is the potential's less what the bare slabs gain in DFT. Band edges are those of the unstrained bulk crystals in HSE06, plus any spin–orbit shift from r²SCAN in VASP, lined up by the atoms' potentials in each slab's middle, and followed to the interface along any field there.", "check_against_measurements": {"summary": "The valence offsets were compared with published measurements on 103 pairs, whatever face was measured, and the conduction offsets on 40, many of them derived from measured gaps. They were 0.91 and 0.93 eV off (root mean square). Half of the valence offsets were within 0.38 eV, but 19 missed by over 1 eV, and the worst by 3.9 eV. Sorted afterwards, those with a face that is said to be made neutral by a partly filled plane, or with a warning of a field, did no better than predicting no change, and those with a gap of over 6 eV were about 1.2 eV off. The work and the dipole are unchecked. About a fifth of the library was added after this comparison: most of its magnets, ordered alloys and semimetals, every crystal of over 24 atoms, and those with Pr, Nd or a noble gas.", "properties": {"valence offset": {"bar": "missed, with a mean error in a change of 0.92 eV, against a bar of 0.35 and 1.76 for predicting no change", "least_change_taken_as_resolved": "0.95 eV"}, "conduction offset": {"bar": "missed, with a mean error in a change of 0.70 eV, against a bar of 0.35 and 1.42 for predicting no change", "least_change_taken_as_resolved": "0.95 eV"}}}, "warnings": ["The 4f electrons of Nd are held in the core, as for a trivalent atom, by pslibrary's PAW files with an added f projector that was set by agreement with VASP.", "In real KNdS₂, 4f levels can lie inside this gap, which may then be narrower, and neither code has them.", "Nothing tests how far the two crystals would react in time, or whether this interface could be grown. Other faces, endings or oxygen contents can give very different values."], "substrate": {"formula": "ZrO2", "space_group": "Pca2_1", "lattice_lengths_A": [5.272, 5.064, 5.085], "face": "(110)", "cells_in_the_ending": 1, "outer_planes_before_relaxing": "ZrO₃, Zr at 0.4 Å, O at 0.9 Å, O at 1.3 Å", "on_the_relaxed_bare_face": "each element's outermost atom lies at a depth of 0.0 Å for O and 0.4 Å for Zr", "hse06_gap_eV": 5.5, "r2scan_rvv10_gap_without_spin_orbit_coupling_eV": 4.39, "spin_orbit_coupling_included": true, "bare_ionisation_energy_eV": 6.95, "bare_electron_affinity_eV": 1.45}, "film": {"formula": "KNdS2", "space_group": "R-3m", "lattice_lengths_A": [4.172, 4.172, 21.868], "face": "(10-14)", "cells_in_the_ending": 1, "outer_planes_before_relaxing": "KNdS, S at 0.3 Å", "on_the_relaxed_bare_face": "each element's outermost atom lies at a depth of 0.0 Å for K, 0.0 Å for S and 0.3 Å for Nd", "note": "The lattice lengths are the unstrained crystal's, and the bare levels the strained film's.", "hse06_gap_eV": 3.07, "r2scan_rvv10_gap_without_spin_orbit_coupling_eV": 2.53, "spin_orbit_coupling_included": true, "bare_ionisation_energy_eV": 5.42, "bare_electron_affinity_eV": 2.35}, "fit": "3 cells of KNdS₂(10-14) on 3 of ZrO₂(110), with [20-2-1] along [1-11], in 111.5 Å² and 252 atoms; the film is strained by +2.2% and −0.2% in the plane and −0.2% along its normal", "values": {"valence_offset_eV": 1.94, "conduction_offset_eV": -0.49, "work_of_separation_J_per_m2": 0.94, "shortest_distance_across_A": 2.25, "interface_dipole_eV": 0.41, "alignment": "straddling (type I), with the lower conduction edge in KNdS₂ and the higher valence edge in KNdS₂"}, "standard_errors": {}, "definitions": {"valence_offset_eV": "The film's valence edge less the substrate's.", "conduction_offset_eV": "The film's conduction edge less the substrate's.", "work_of_separation_J_per_m2": "The energy to part the interface into two relaxed slabs, with the film still strained.", "shortest_distance_across_A": "The shortest distance between an atom of the substrate and one of the film.", "interface_dipole_eV": "How far joining raises the film's levels against the substrate's, from where a common vacuum level puts them."}, "search": ["the learned potential PET-MAD, with D3's dispersion, relaxed 32 placings of 2 pairs of endings, and has a work of separation of 0.99 J/m² for this one", "ZrO₂ ends, before relaxing and in one cell of its face, in ZrO₃, Zr at 0.4 Å, O at 0.9 Å, O at 1.3 Å", "KNdS₂ ends, before relaxing and in one cell of its face, in KNdS, S at 0.3 Å", "the potential has no spin, and was given La in place of Nd"], "other_endings": ["in the same DFT with ZrO₂ ending in O, Zr₂O at 0.6 Å, O₂ at 0.9 Å, ZrO₃ at 2.4 Å, which ranks 0.21 J/m² behind: valence offset +1.66 eV, conduction offset −0.77 eV, dipole +0.03 eV and work of separation 0.88 J/m², with a bare ionisation energy of 7.05 eV for ZrO₂ and Nd–O nearest across (its joined cell's furthest atom, of O, moved 0.66 Å)"], "bonding": "shortest distance across 2.25 Å (Nd–O, the film's atom first); contacts within 1.17 times their covalent radii and 0.7 Å of both atoms' shortest: Nd–O 4.5 per nm² at 2.25–2.85 Å, S–Zr 2.7 per nm² at 2.59–2.84 Å, K–O 1.8 per nm² at 2.61–2.67 Å, K–Zr 0.9 per nm² at 3.48 Å", "structure": {"cell_A": [[5.085, 7.31, 0.0], [-10.171, 7.31, 0.0], [0.0, 0.0, 48.0]], "symbols": "O O O Zr Zr O O Zr Zr O O O O O O Zr Zr O O Zr Zr O O O O O O Zr Zr O O Zr Zr O O O O O O Zr Zr O O Zr Zr O O O O O O Zr Zr O O Zr Zr O O O O O O Zr Zr O O Zr Zr O O O O O O Zr Zr O O Zr Zr O O O O O O Zr Zr O O Zr Zr O O O O O O Zr Zr O O Zr Zr O O O O O O Zr Zr O O Zr Zr O O O O O O Zr Zr O O Zr Zr O O O O O O Zr Zr O O Zr Zr O O O O O O Zr Zr O O Zr Zr O O O O O O Zr Zr O O Zr Zr O O O O O O Zr Zr O O Zr Zr O O O S K Nd S S K Nd S S K Nd S S K Nd S S K Nd S S K Nd S S K Nd S S K Nd S S K Nd S S K Nd S S K Nd S S K Nd S S K Nd S S K Nd S S K Nd S S K Nd S S K Nd S S K Nd S", "substrate_atoms": 180, "positions_from_the_learned_potential_A": [[-3.87, 10.67, 6.69], [-1.64, 7.77, 6.72], [-1.23, 10.57, 6.9], [-5.05, 12.26, 7.14], [-5.15, 8.89, 7.17], [-9.32, 6.87, 7.23], [-6.86, 5.37, 8.05], [-2.53, 10.69, 8.48], [-7.6, 7.21, 8.49], [-3.81, 9.0, 8.8], [-4.31, 11.87, 8.91], [-1.24, 8.93, 8.92], [-8.91, 6.86, 10.29], [-1.82, 11.28, 10.34], [-6.36, 6.76, 10.46], [-5.06, 8.57, 10.61], [-5.1, 12.4, 10.75], [-4.37, 10.41, 11.21], [-1.83, 8.9, 11.66], [-7.62, 6.93, 12.17], [-2.53, 10.71, 12.3], [-3.81, 12.56, 12.42], [-4.38, 8.01, 12.52], [-6.36, 5.11, 12.55], [-3.81, 10.39, 13.97], [-1.83, 7.49, 14.0], [-1.27, 10.25, 14.1], [-5.08, 12.11, 14.22], [-5.08, 8.57, 14.35], [-4.38, 13.91, 14.86], [-6.92, 5.1, 15.31], [-2.53, 10.44, 15.82], [-7.62, 6.9, 15.95], [-3.81, 8.76, 16.07], [-4.38, 11.51, 16.17], [-1.27, 8.62, 16.2], [-8.9, 6.58, 17.62], [-1.83, 11.0, 17.65], [-6.36, 6.45, 17.75], [-5.08, 8.3, 17.87], [-5.08, 12.08, 18.0], [-4.38, 10.11, 18.51], [-1.86, 8.58, 18.94], [-7.63, 6.6, 19.46], [-2.53, 10.41, 19.54], [-3.83, 12.28, 19.74], [-4.38, 7.7, 19.86], [-6.34, 4.81, 19.88], [-3.81, 10.12, 21.2], [-7.01, 7.01, 21.38], [-1.24, 9.9, 21.28], [-5.12, 11.73, 21.63], [-5.24, 8.11, 21.63], [-4.63, 13.65, 22.1], [-1.59, 11.94, 22.78], [-2.57, 10.04, 22.88], [-7.95, 6.23, 23.22], [-3.95, 8.5, 23.15], [-3.97, 11.5, 23.39], [-1.4, 8.36, 23.47], [1.22, 3.36, 6.69], [-6.73, 7.77, 6.72], [-6.32, 10.57, 6.9], [0.04, 4.95, 7.14], [-0.07, 1.58, 7.17], [0.86, 6.87, 7.23], [3.31, 5.37, 8.05], [-7.62, 10.69, 8.48], [2.57, 7.21, 8.49], [-8.89, 9.0, 8.8], [0.77, 4.56, 8.91], [-6.33, 8.93, 8.92], [1.26, 6.86, 10.29], [-6.91, 11.28, 10.34], [3.81, 6.76, 10.46], [0.03, 1.26, 10.61], [-0.02, 5.09, 10.75], [0.71, 3.1, 11.21], [-6.92, 8.9, 11.66], [2.55, 6.93, 12.17], [-7.62, 10.71, 12.3], [1.27, 5.25, 12.42], [-9.46, 8.01, 12.52], [-6.36, 12.42, 12.55], [1.27, 3.08, 13.97], [-6.92, 7.49, 14.0], [-6.36, 10.25, 14.1], [0.01, 4.8, 14.22], [0.01, 1.26, 14.35], [0.71, 6.6, 14.86], [3.25, 5.1, 15.31], [-7.62, 10.44, 15.82], [2.55, 6.9, 15.95], [-8.9, 8.76, 16.07], [0.71, 4.2, 16.17], [-6.36, 8.62, 16.2], [1.27, 6.58, 17.62], [-6.92, 11.0, 17.65], [3.81, 6.45, 17.75], [0.01, 0.99, 17.87], [0.01, 4.77, 18.0], [0.71, 2.8, 18.51], [-6.84, 8.61, 19.1], [2.52, 6.62, 19.42], [-7.64, 10.41, 19.58], [1.26, 4.97, 19.7], [-9.4, 7.77, 19.81], [-6.39, 12.09, 19.93], [1.33, 2.87, 21.25], [3.28, 7.27, 21.23], [-6.34, 9.92, 21.69], [-0.01, 4.53, 21.59], [0.14, 1.08, 21.65], [0.85, 6.26, 22.21], [3.3, 4.87, 23.02], [-7.77, 10.24, 23.25], [2.68, 6.85, 23.01], [-8.66, 8.38, 23.21], [0.63, 3.67, 23.49], [-6.41, 7.17, 23.99], [-3.87, 3.36, 6.69], [3.44, 7.77, 6.72], [-1.23, 3.26, 6.9], [-5.05, 4.95, 7.14], [-0.07, 8.89, 7.17], [-4.23, 6.87, 7.23], [-1.77, 5.37, 8.05], [-2.53, 3.38, 8.48], [-2.52, 7.21, 8.49], [1.28, 9.0, 8.8], [-4.31, 4.56, 8.91], [-1.24, 1.62, 8.92], [-3.82, 6.86, 10.29], [-1.82, 3.97, 10.34], [-1.27, 6.76, 10.46], [0.03, 8.57, 10.61], [-5.1, 5.09, 10.75], [0.71, 10.41, 11.21], [-1.83, 1.59, 11.66], [-2.53, 6.93, 12.17], [-2.53, 3.4, 12.3], [-3.81, 5.25, 12.42], [0.71, 8.01, 12.52], [-1.27, 5.11, 12.55], [-3.81, 3.08, 13.97], [3.25, 7.49, 14.0], [-1.27, 2.94, 14.1], [-5.08, 4.8, 14.22], [0.01, 8.57, 14.35], [-4.38, 6.6, 14.86], [-1.83, 5.1, 15.31], [-2.53, 3.13, 15.82], [-2.53, 6.9, 15.95], [1.27, 8.76, 16.07], [-4.38, 4.2, 16.17], [-1.27, 1.31, 16.2], [-3.81, 6.58, 17.62], [-1.83, 3.69, 17.65], [-1.27, 6.45, 17.75], [0.01, 8.3, 17.87], [-5.08, 4.77, 18.0], [0.71, 10.11, 18.51], [3.24, 8.6, 18.92], [-2.53, 6.61, 19.46], [-2.52, 3.11, 19.55], [-3.8, 4.94, 19.69], [0.71, 7.71, 19.84], [-1.26, 4.84, 19.86], [-3.78, 2.82, 21.28], [-1.79, 7.12, 21.31], [-1.23, 2.69, 21.28], [-5.06, 4.46, 21.57], [-0.01, 8.23, 21.69], [-4.31, 6.24, 22.11], [-1.73, 4.87, 22.74], [-2.52, 2.84, 22.96], [-2.67, 6.71, 23.21], [1.37, 8.45, 23.19], [-4.0, 3.96, 23.68], [-1.17, 1.2, 23.48], [-3.68, 11.23, 41.31], [-6.77, 10.41, 41.24], [-4.3, 13.97, 41.06], [-6.51, 7.1, 41.03], [-9.28, 6.81, 38.25], [-3.88, 10.88, 38.15], [-6.41, 7.25, 38.16], [-6.96, 10.09, 38.01], [-6.37, 7.35, 35.24], [-4.36, 13.82, 35.09], [-6.9, 10.16, 35.09], [-4.04, 10.54, 34.94], [-6.9, 10.24, 32.23], [-6.59, 6.96, 32.08], [-4.05, 10.61, 32.08], [-4.58, 13.43, 31.93], [-4.05, 10.7, 29.17], [-7.12, 9.93, 29.03], [-4.47, 13.6, 28.91], [-6.73, 6.71, 29.03], [-4.14, 13.75, 25.86], [-4.28, 10.63, 25.94], [-6.35, 7.02, 26.14], [-7.24, 9.86, 25.77], [3.1, 6.36, 41.31], [0.01, 5.54, 41.24], [2.48, 9.09, 41.06], [0.27, 2.23, 41.03], [-2.5, 1.94, 38.25], [2.9, 6.01, 38.15], [0.37, 2.38, 38.16], [-0.18, 5.22, 38.01], [0.41, 2.48, 35.24], [2.42, 8.95, 35.09], [-0.12, 5.29, 35.09], [2.74, 5.67, 34.94], [-0.12, 5.37, 32.23], [0.19, 2.09, 32.08], [2.74, 5.74, 32.08], [2.2, 8.55, 31.93], [2.83, 5.82, 29.21], [-0.37, 4.97, 29.03], [2.31, 8.68, 29.01], [0.05, 1.74, 28.78], [2.34, 8.59, 26.16], [2.22, 5.44, 26.27], [0.03, 1.89, 25.54], [-0.78, 4.56, 26.02], [-0.29, 8.8, 41.31], [-3.38, 7.98, 41.24], [-0.91, 11.53, 41.06], [-3.12, 4.67, 41.03], [-5.89, 4.37, 38.25], [-0.49, 8.44, 38.15], [-3.02, 4.82, 38.16], [-3.57, 7.66, 38.01], [-2.98, 4.92, 35.24], [-0.97, 11.38, 35.09], [-3.51, 7.73, 35.09], [-0.65, 8.1, 34.94], [-3.51, 7.8, 32.23], [-3.2, 4.52, 32.08], [-0.66, 8.18, 32.08], [-1.19, 10.99, 31.93], [-0.57, 8.25, 29.2], [-3.58, 7.42, 29.01], [-1.2, 11.09, 29.01], [-3.46, 4.17, 28.97], [-1.29, 11.29, 26.2], [-0.65, 8.03, 25.99], [-3.52, 4.16, 26.02], [-3.5, 6.98, 25.79]], "relaxed_positions_A": [[-3.87, 10.67, 6.69], [-1.64, 7.77, 6.72], [-1.23, 10.57, 6.9], [-5.05, 12.26, 7.14], [-5.15, 8.89, 7.17], [-9.32, 6.87, 7.23], [-6.86, 5.37, 8.05], [-2.53, 10.69, 8.48], [-7.6, 7.21, 8.49], [-3.81, 9.0, 8.8], [-4.31, 11.87, 8.91], [-1.24, 8.93, 8.92], [-8.91, 6.86, 10.29], [-1.82, 11.28, 10.34], [-6.36, 6.76, 10.46], [-5.06, 8.57, 10.61], [-5.1, 12.4, 10.75], [-4.37, 10.41, 11.21], [-1.83, 8.9, 11.66], [-7.62, 6.93, 12.17], [-2.53, 10.71, 12.3], [-3.81, 12.56, 12.42], [-4.38, 8.01, 12.52], [-6.36, 5.11, 12.55], [-3.81, 10.39, 13.97], [-1.83, 7.49, 14.0], [-1.27, 10.25, 14.1], [-5.08, 12.11, 14.22], [-5.08, 8.57, 14.35], [-4.38, 13.91, 14.86], [-6.92, 5.1, 15.31], [-2.53, 10.44, 15.82], [-7.62, 6.9, 15.95], [-3.81, 8.76, 16.07], [-4.38, 11.51, 16.17], [-1.27, 8.62, 16.2], [-8.9, 6.58, 17.62], [-1.83, 11.0, 17.65], [-6.36, 6.45, 17.75], [-5.08, 8.3, 17.87], [-5.08, 12.08, 18.0], [-4.38, 10.11, 18.51], [-1.87, 8.59, 18.93], [-7.64, 6.6, 19.46], [-2.52, 10.41, 19.56], [-3.83, 12.28, 19.71], [-4.42, 7.69, 19.88], [-6.33, 4.8, 19.88], [-3.78, 10.16, 21.21], [-7.05, 7.0, 21.36], [-1.22, 9.9, 21.28], [-5.12, 11.72, 21.65], [-5.27, 8.05, 21.72], [-4.61, 13.64, 22.1], [-1.58, 11.95, 22.77], [-2.56, 10.05, 22.89], [-7.95, 6.25, 23.24], [-3.89, 8.48, 23.14], [-3.97, 11.5, 23.41], [-1.36, 8.35, 23.47], [1.22, 3.36, 6.69], [-6.73, 7.77, 6.72], [-6.32, 10.57, 6.9], [0.04, 4.95, 7.14], [-0.07, 1.58, 7.17], [0.86, 6.87, 7.23], [3.31, 5.37, 8.05], [-7.62, 10.69, 8.48], [2.57, 7.21, 8.49], [-8.89, 9.0, 8.8], [0.77, 4.56, 8.91], [-6.33, 8.93, 8.92], [1.26, 6.86, 10.29], [-6.91, 11.28, 10.34], [3.81, 6.76, 10.46], [0.03, 1.26, 10.61], [-0.02, 5.09, 10.75], [0.71, 3.1, 11.21], [-6.92, 8.9, 11.66], [2.55, 6.93, 12.17], [-7.62, 10.71, 12.3], [1.27, 5.25, 12.42], [-9.46, 8.01, 12.52], [-6.36, 12.42, 12.55], [1.27, 3.08, 13.97], [-6.92, 7.49, 14.0], [-6.36, 10.25, 14.1], [0.01, 4.8, 14.22], [0.01, 1.26, 14.35], [0.71, 6.6, 14.86], [3.25, 5.1, 15.31], [-7.62, 10.44, 15.82], [2.55, 6.9, 15.95], [-8.9, 8.76, 16.07], [0.71, 4.2, 16.17], [-6.36, 8.62, 16.2], [1.27, 6.58, 17.62], [-6.92, 11.0, 17.65], [3.81, 6.45, 17.75], [0.01, 0.99, 17.87], [0.01, 4.77, 18.0], [0.71, 2.8, 18.51], [-6.86, 8.61, 19.06], [2.52, 6.63, 19.42], [-7.64, 10.41, 19.58], [1.27, 4.97, 19.68], [-9.42, 7.76, 19.81], [-6.38, 12.08, 19.94], [1.34, 2.86, 21.25], [3.3, 7.26, 21.21], [-6.32, 9.89, 21.7], [-0.01, 4.52, 21.59], [0.15, 1.07, 21.66], [0.87, 6.24, 22.2], [3.31, 4.85, 23.03], [-7.75, 10.21, 23.25], [2.7, 6.84, 23.0], [-8.66, 8.37, 23.21], [0.62, 3.6, 23.49], [-6.34, 7.27, 23.82], [-3.87, 3.36, 6.69], [3.44, 7.77, 6.72], [-1.23, 3.26, 6.9], [-5.05, 4.95, 7.14], [-0.07, 8.89, 7.17], [-4.23, 6.87, 7.23], [-1.77, 5.37, 8.05], [-2.53, 3.38, 8.48], [-2.52, 7.21, 8.49], [1.28, 9.0, 8.8], [-4.31, 4.56, 8.91], [-1.24, 1.62, 8.92], [-3.82, 6.86, 10.29], [-1.82, 3.97, 10.34], [-1.27, 6.76, 10.46], [0.03, 8.57, 10.61], [-5.1, 5.09, 10.75], [0.71, 10.41, 11.21], [-1.83, 1.59, 11.66], [-2.53, 6.93, 12.17], [-2.53, 3.4, 12.3], [-3.81, 5.25, 12.42], [0.71, 8.01, 12.52], [-1.27, 5.11, 12.55], [-3.81, 3.08, 13.97], [3.25, 7.49, 14.0], [-1.27, 2.94, 14.1], [-5.08, 4.8, 14.22], [0.01, 8.57, 14.35], [-4.38, 6.6, 14.86], [-1.83, 5.1, 15.31], [-2.53, 3.13, 15.82], [-2.53, 6.9, 15.95], [1.27, 8.76, 16.07], [-4.38, 4.2, 16.17], [-1.27, 1.31, 16.2], [-3.81, 6.58, 17.62], [-1.83, 3.69, 17.65], [-1.27, 6.45, 17.75], [0.01, 8.3, 17.87], [-5.08, 4.77, 18.0], [0.71, 10.11, 18.51], [3.23, 8.6, 18.91], [-2.54, 6.62, 19.49], [-2.51, 3.11, 19.57], [-3.79, 4.94, 19.68], [0.72, 7.72, 19.84], [-1.26, 4.83, 19.86], [-3.77, 2.83, 21.31], [-1.77, 7.12, 21.31], [-1.23, 2.67, 21.29], [-5.05, 4.46, 21.57], [-0.0, 8.22, 21.7], [-4.26, 6.22, 22.1], [-1.71, 4.86, 22.7], [-2.51, 2.84, 23.01], [-2.63, 6.7, 23.23], [1.39, 8.43, 23.19], [-3.95, 3.99, 23.72], [-1.14, 1.16, 23.49], [-3.55, 11.46, 41.17], [-6.65, 10.64, 41.1], [-4.18, 14.19, 40.92], [-6.39, 7.33, 40.89], [-9.16, 7.04, 38.11], [-3.76, 11.11, 38.01], [-6.29, 7.48, 38.02], [-6.84, 10.32, 37.87], [-6.24, 7.58, 35.1], [-4.23, 14.05, 34.95], [-6.78, 10.39, 34.95], [-3.92, 10.77, 34.8], [-6.78, 10.47, 32.09], [-6.46, 7.19, 31.94], [-3.92, 10.84, 31.94], [-4.46, 13.65, 31.79], [-3.94, 10.9, 29.09], [-7.04, 10.07, 28.98], [-4.39, 13.76, 28.89], [-6.66, 6.83, 28.89], [-4.07, 13.84, 25.81], [-4.24, 10.72, 25.95], [-6.31, 7.08, 26.06], [-7.23, 9.87, 25.76], [3.23, 6.59, 41.17], [0.13, 5.76, 41.1], [2.61, 9.32, 40.92], [0.39, 2.46, 40.89], [-2.38, 2.16, 38.11], [3.02, 6.23, 38.01], [0.49, 2.61, 38.02], [-0.06, 5.44, 37.87], [0.54, 2.71, 35.1], [2.55, 9.17, 34.95], [0.0, 5.52, 34.95], [2.86, 5.89, 34.8], [0.0, 5.59, 32.09], [0.32, 2.31, 31.94], [2.86, 5.97, 31.94], [2.33, 8.78, 31.79], [2.94, 6.01, 29.09], [-0.3, 5.12, 28.94], [2.39, 8.83, 28.95], [0.1, 1.86, 28.61], [2.38, 8.79, 26.09], [2.29, 5.51, 26.19], [0.05, 1.97, 25.49], [-0.75, 4.68, 25.9], [-0.16, 9.02, 41.17], [-3.26, 8.2, 41.1], [-0.78, 11.76, 40.92], [-3.0, 4.89, 40.89], [-5.77, 4.6, 38.11], [-0.37, 8.67, 38.01], [-2.9, 5.04, 38.02], [-3.45, 7.88, 37.87], [-2.85, 5.14, 35.1], [-0.84, 11.61, 34.95], [-3.39, 7.95, 34.95], [-0.53, 8.33, 34.8], [-3.39, 8.03, 32.09], [-3.07, 4.75, 31.94], [-0.53, 8.4, 31.94], [-1.07, 11.21, 31.79], [-0.47, 8.44, 29.1], [-3.51, 7.58, 28.96], [-1.11, 11.26, 28.95], [-3.39, 4.28, 28.88], [-1.22, 11.45, 26.14], [-0.6, 8.12, 25.96], [-3.47, 4.26, 26.04], [-3.51, 7.05, 25.79]], "largest_force_eV_per_A": 0.075}, "run_times": ["structure search with the learned potential PET-MAD and D3 (252 atoms): 895 s on 16 vCPUs (AMD EPYC).", "r²SCAN+rVV10 potentials and edges of a bulk crystal in our DFT code, 2 runs (4 to 12 atoms): 8 s each on 16 vCPUs (Intel Xeon).", "HSE06 band edges of a bulk crystal in our DFT code (12 atoms): 8 s on 16 vCPUs (AMD EPYC).", "HSE06 band edges of a bulk crystal in our DFT code (4 atoms): 13 s on 16 vCPUs (AMD EPYC).", "r²SCAN+rVV10 relaxation of a slab in our DFT code, 5 runs (72 to 252 atoms): 59 to 1,929 s each on 16 vCPUs (AMD EPYC, Intel Xeon).", "r²SCAN+rVV10 single point of a slab in our DFT code, 4 runs (72 to 252 atoms): 62 to 556 s each on 16 vCPUs (AMD EPYC, Intel Xeon).", "r²SCAN+rVV10 single point of a slab in our DFT code (252 atoms): 251 s on 60 vCPUs (Intel Xeon)."]}